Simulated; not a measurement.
{"series": "Adsorption of ZrCl4 on α-Al₂O₃(0001), beyond DFT", "what_changes": "how the surface is ended", "about": "These values are gathered from the members' own records, and the series may have further members that aren't given here. A pair of members is compared in the methods that have both. The methods disagree on it if two put it in opposite orders, each by more than any stated margin, and it's otherwise too close to tell if one is within that margin. Signs are counted likewise. A percentage is null where the mean size is within the margin. Agreement between methods doesn't show that they're right.", "quantities": [{"quantity": "adsorption energy, in eV", "methods_and_checks": ["Plane-wave PAW DFT, with one adsorbate in a periodic slab's cell. A learned potential proposed the poses, r²SCAN+rVV10 relaxed the best, and the other functionals took its lowest structure, which they relaxed again on metals and left as it was elsewhere, so another form may be lower in them. Each value is for the lowest structure found in which the adsorbate stays whole, counted from the clean slab and the free adsorbate, and is negative for binding. A member that reacted in every start, or in effect in its lowest structure, is missing. Reactions weren't searched for and no barrier was calculated, so a member with no remark on a lower product may be only metastable too. Members can also differ in their cell, as each one's coverage shows, and unlike surfaces in their slab's thickness and in how fully they're ended. The methods beyond DFT are single points on r²SCAN+rVV10's structures. The RPA takes the whole slab and PBEsol's orbitals, and rSE adds renormalised single excitations. A CCSD(T)-corrected value is RPA+rSE's on the slab, or failing that r²SCAN+rVV10's, plus CCSD(T)'s difference from it on a capped cluster."], "members": [{"member": "bare α-Al₂O₃(0001)", "note": "0.7 per nm²; Zr bonded to the surface's O at 2.08 Å; in r²SCAN+rVV10 its class is unchecked against measurements; in RPA+rSE its class is unchecked against measurements", "RPA+rSE": -4.37, "RPA": -4.04, "r²SCAN+rVV10": -4.38, "rev-vdW-DF2": -3.99, "RPBE-D3": -3.77, "HSE06-D3": -4.66, "ωB97M-V": -4.51}, {"member": "fluorinated α-Al₂O₃(0001), with 15.3 bridging F per nm²", "note": "0.7 per nm²; no bond to the surface; in r²SCAN+rVV10 its class is unchecked against measurements; in RPA+rSE its class is unchecked against measurements", "RPA+rSE": -0.31, "RPA": -0.25, "r²SCAN+rVV10": -0.36, "rev-vdW-DF2": -0.3, "RPBE-D3": -0.39, "HSE06-D3": -0.55, "ωB97M-V": -0.39}, {"member": "hydroxylated α-Al₂O₃(0001), with 15.3 bridging OH per nm²", "note": "0.7 per nm²; Zr bonded to the surface's O at 2.23 Å, hydrogen-bonded; in r²SCAN+rVV10 its class is unchecked against measurements; in RPA+rSE its class is unchecked against measurements", "RPA+rSE": -2.67, "RPA": -2.29, "r²SCAN+rVV10": -2.69, "rev-vdW-DF2": -2.42, "RPBE-D3": -2.28, "HSE06-D3": -2.96, "ωB97M-V": -2.88}], "agreement": {"margin": 0.05, "all methods": {"on_each_member's_sign": {"agree": 3, "disagree": 0}, "on_each_pair's_order": {"agree": 3, "disagree": 0}}, "RPA against RPA+rSE": {"on_each_member's_sign": {"agree": 3, "disagree": 0}, "on_each_pair's_order": {"agree": 3, "disagree": 0}, "mean_difference": 0.257, "mean_absolute_difference_as_percent_of_the_mean_size": 10.5, "mean_absolute_difference_in_changes_between_members_as_percent_of_their_mean_size": 7.9}, "r²SCAN+rVV10 against RPA+rSE": {"on_each_member's_sign": {"agree": 3, "disagree": 0}, "on_each_pair's_order": {"agree": 3, "disagree": 0}, "mean_difference": -0.0267, "mean_absolute_difference_as_percent_of_the_mean_size": 1.1, "mean_absolute_difference_in_changes_between_members_as_percent_of_their_mean_size": 1.0}, "rev-vdW-DF2 against RPA+rSE": {"on_each_member's_sign": {"agree": 3, "disagree": 0}, "on_each_pair's_order": {"agree": 3, "disagree": 0}, "mean_difference": 0.213, "mean_absolute_difference_as_percent_of_the_mean_size": 8.7, "mean_absolute_difference_in_changes_between_members_as_percent_of_their_mean_size": 9.1}, "RPBE-D3 against RPA+rSE": {"on_each_member's_sign": {"agree": 3, "disagree": 0}, "on_each_pair's_order": {"agree": 3, "disagree": 0}, "mean_difference": 0.303, "mean_absolute_difference_as_percent_of_the_mean_size": 14.6, "mean_absolute_difference_in_changes_between_members_as_percent_of_their_mean_size": 16.7}, "HSE06-D3 against RPA+rSE": {"on_each_member's_sign": {"agree": 3, "disagree": 0}, "on_each_pair's_order": {"agree": 3, "disagree": 0}, "mean_difference": -0.273, "mean_absolute_difference_as_percent_of_the_mean_size": 11.2, "mean_absolute_difference_in_changes_between_members_as_percent_of_their_mean_size": 1.2}, "ωB97M-V against RPA+rSE": {"on_each_member's_sign": {"agree": 3, "disagree": 0}, "on_each_pair's_order": {"agree": 3, "disagree": 0}, "mean_difference": -0.143, "mean_absolute_difference_as_percent_of_the_mean_size": 5.9, "mean_absolute_difference_in_changes_between_members_as_percent_of_their_mean_size": 3.2}}}]}